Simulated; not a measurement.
{"material": "amorphous Sr₄₈Si₄₃Y₉ oxynitride with 20% N", "family": "silicate, aluminate and oxynitride glasses", "design": {"Al": 0, "Mg": 0, "Sr": 48, "La": 0, "Y": 9, "Sc": 0, "Ta": 0, "Ti": 0, "nitrogen": 20}, "nominal_atomic_percent": {"Sr": 20.5, "Si": 18.37, "Y": 3.85, "O": 45.83, "N": 11.46}, "method": "One small cell of this glass, which a learned potential quenched from the melt. r²SCAN in the DFT code relaxed the atoms without spin, in a cell whose volume the potential had set, and HSE06 was run on the result. A gap lies between a cell's highest filled and lowest empty levels at Γ, so tail and defect states count. The formation energy is from the elements' crystals and O₂ and N₂ molecules, with no correction. The quench is many orders of magnitude faster than any real melt's, and the glass has no hydrogen or pores, so a deposited film may be denser or lighter. This composition may crystallise, unmix or lose nitrogen when it is really melted.", "check_against_measurements": "None of these values has been checked against measurements.", "atoms_in_the_cell": {"N": 9, "O": 35, "Si": 14, "Sr": 16, "Y": 3}, "shows_crystalline_order": false, "formation_energy_ev_per_atom": -2.808, "r2scan_gap_ev": 3.276, "hse06_gap_ev": 4.13, "relaxation": {"converged": true, "steps": 8, "energy_change_ev": -0.137, "largest_force_left_ev_per_angstrom": 0.028}, "structure_from_the_learned_potential": {"cubic_cell_side_angstrom": 10.539, "positions_angstrom": {"N": [[9.181, 2.445, 7.409], [10.213, 1.985, 4.873], [1.273, 3.833, 1.211], [10.193, 5.424, 2.707], [7.509, 5.872, 3.566], [1.298, 4.469, 9.163], [4.85, 6.722, 8.06], [5.055, 6.227, 2.35], [5.024, 8.988, 6.165]], "O": [[8.887, 10.097, 4.993], [10.261, 7.119, 9.547], [2.898, 10.177, 4.986], [1.001, 8.727, 3.737], [3.791, 7.888, 0.498], [7.452, 6.216, 0.757], [1.025, 9.466, 9.943], [7.017, 7.33, 6.459], [4.518, 2.62, 3.726], [0.435, 4.314, 6.473], [9.646, 9.354, 8.174], [3.206, 0.008, 7.67], [2.132, 1.892, 10.084], [6.684, 8.825, 2.995], [8.411, 4.659, 8.948], [2.142, 4.368, 3.698], [2.71, 5.356, 7.07], [8.898, 0.865, 2.683], [8.844, 4.375, 5.237], [4.563, 5.848, 5.338], [5.465, 0.367, 0.964], [6.341, 4.032, 1.732], [7.343, 1.586, 4.769], [6.948, 2.413, 9.072], [2.311, 2.694, 7.219], [5.118, 4.102, 7.277], [6.446, 8.962, 8.539], [9.342, 2.684, 10.244], [3.772, 3.863, 10.489], [2.338, 0.198, 2.51], [9.778, 6.826, 5.005], [9.053, 9.214, 0.336], [2.335, 8.252, 6.691], [2.332, 6.236, 2.035], [3.523, 8.331, 3.157]], "Si": [[9.134, 5.622, 4.057], [5.8, 8.005, 7.39], [6.695, 5.632, 2.087], [8.849, 1.065, 4.322], [4.397, 5.532, 6.937], [10.076, 8.784, 9.685], [2.141, 3.534, 10.334], [1.243, 4.94, 2.458], [8.48, 2.997, 8.838], [3.437, 9.457, 6.479], [3.72, 7.166, 1.926], [1.678, 4.14, 7.557], [2.37, 9.509, 3.534], [9.78, 3.178, 5.994]], "Sr": [[6.332, 3.77, 5.013], [1.982, 6.482, 4.907], [9.108, 8.662, 2.833], [0.343, 1.384, 1.405], [6.535, 8.682, 0.425], [2.401, 7.209, 9.028], [6.0, 4.951, 9.613], [7.625, 0.091, 7.136], [2.286, 2.192, 4.782], [8.995, 6.328, 7.297], [0.82, 0.944, 8.306], [0.13, 9.037, 5.963], [4.379, 2.078, 8.48], [7.296, 1.839, 0.996], [5.467, 0.322, 3.491], [3.283, 10.291, 0.264]], "Y": [[5.933, 7.447, 4.437], [4.081, 4.039, 2.237], [9.905, 5.093, 0.08]]}}, "structure_relaxed_by_dft": {"cubic_cell_side_angstrom": 10.539, "positions_angstrom": {"N": [[9.153, 2.424, 7.433], [10.234, 1.977, 4.894], [1.356, 3.803, 1.234], [10.174, 5.367, 2.685], [7.523, 5.878, 3.586], [1.302, 4.486, 9.169], [4.85, 6.735, 8.045], [5.07, 6.219, 2.316], [4.993, 8.977, 6.134]], "O": [[8.889, 10.096, 4.985], [10.248, 7.124, 9.554], [2.886, 10.187, 4.952], [1.008, 8.692, 3.73], [3.778, 7.9, 0.505], [7.511, 6.166, 0.781], [1.003, 9.487, 9.936], [7.048, 7.435, 6.513], [4.49, 2.612, 3.728], [0.42, 4.298, 6.501], [9.634, 9.34, 8.157], [3.213, 0.07, 7.607], [2.146, 1.901, 10.056], [6.709, 8.848, 2.997], [8.385, 4.667, 8.947], [2.141, 4.368, 3.729], [2.72, 5.363, 7.065], [8.952, 0.842, 2.676], [8.838, 4.341, 5.238], [4.587, 5.849, 5.341], [5.442, 0.365, 1.014], [6.34, 4.019, 1.791], [7.365, 1.604, 4.708], [6.942, 2.414, 9.113], [2.344, 2.723, 7.238], [5.134, 4.112, 7.279], [6.325, 9.047, 8.563], [9.327, 2.704, 10.264], [3.798, 3.872, 10.432], [2.308, 0.186, 2.478], [9.804, 6.766, 5.015], [9.019, 9.205, 0.309], [2.294, 8.297, 6.706], [2.346, 6.222, 2.057], [3.546, 8.346, 3.154]], "Si": [[9.142, 5.585, 4.058], [5.771, 8.049, 7.403], [6.715, 5.616, 2.103], [8.876, 1.058, 4.309], [4.415, 5.534, 6.931], [10.065, 8.794, 9.676], [2.167, 3.541, 10.312], [1.244, 4.911, 2.48], [8.462, 3.004, 8.858], [3.414, 9.479, 6.454], [3.724, 7.163, 1.93], [1.681, 4.156, 7.558], [2.357, 9.501, 3.514], [9.77, 3.155, 6.018]], "Sr": [[6.332, 3.773, 4.965], [2.113, 6.506, 4.894], [9.095, 8.691, 2.786], [0.335, 1.395, 1.365], [6.502, 8.698, 0.453], [2.395, 7.169, 9.048], [5.979, 4.98, 9.628], [7.651, 0.057, 7.137], [2.293, 2.197, 4.799], [8.973, 6.318, 7.319], [0.839, 0.935, 8.259], [0.051, 8.916, 5.923], [4.423, 2.084, 8.462], [7.271, 1.84, 1.04], [5.435, 0.299, 3.516], [3.279, 10.293, 0.256]], "Y": [[5.973, 7.482, 4.442], [4.064, 4.021, 2.234], [9.859, 5.094, 0.108]]}}, "run_times": ["a learned potential's quench at 7 K/ps in LAMMPS, 4 melts to a run, 4 runs (396 to 400 atoms): 2,605 to 2,645 s each on 4 vCPUs (AMD EPYC).", "a learned potential's quench of 6 small cells in LAMMPS (80 atoms): 163 s on 4 vCPUs (AMD EPYC).", "r²SCAN relaxation, 6 runs (77 to 80 atoms): 28 to 72 s each on 16 vCPUs (AMD EPYC, Intel Xeon).", "r²SCAN single point, 6 runs (77 to 80 atoms): 7 to 14 s each on 16 vCPUs (AMD EPYC, Intel Xeon).", "HSE06 single point, 6 runs (77 to 80 atoms): 18 to 27 s each on 16 vCPUs (Intel Xeon)."]}